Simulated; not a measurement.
{"formula": "BaNiSi", "space_group": "Pnma", "property": "orbital make-up of the electronic states", "method": {"name": "r²SCAN, with Löwdin's projections of the states", "program": "our DFT code", "known_error": "In our tests on 61 crystals, our DFT code and VASP agreed within 0.05 eV on a centre and 1 point on a share nine times in ten, but another choice of orbitals often changes a share by 10 to 60% of itself, and typically moves a centre by 0.1 eV, or by 0.3 for an early metal's d and 0.7 for a metal's p."}, "notes": ["Our DFT code projects the states on free atoms' orbitals, made orthogonal by Löwdin's method, and our own script averages over energy, so counts and shares are approximate.", "A shell's centre is the mean energy of the middle 80% of its filled states, over all its element's atoms, and its marks are the means around their 10% and 90% points. Its count includes its share of the bonds, so a formally empty shell has one too.", "Energies are from the Fermi level, and states are counted down to −12 eV, or −17 for Ba 5p and Si 3p. A shell may have gaps between its marks, so its centre is a mean and needn't be a level. Weight in a distant band can pull a mark far out, and the centre too.", "Densities of states are of both spins, and are converged to about 5%, except beside narrow peaks and in dips. Those at the Fermi level are averaged over about 0.1 eV, so beside a steep edge they take in its tail.", "The rest of the states lies in shells that aren't named, such as most elements' outer s, or in no orbital, as between the atoms. Most metals' empty p shells aren't projected on, so their neighbours' counts and shares take in part of that weight.", "The empty d shell of Ba is projected on for the shares, and not for the counts.", "The d shell of Ba is wide enough to take in part of the neighbours' states, so its weight at the Fermi level can be too high.", "These states are calculated without spin–orbit coupling, which would split Ba 5p."], "structure": {"cell": {"a": 6.02, "b": 4.107, "c": 11.966}, "sites": [["Ba", "4c", 0.1149, 0.25, 0.1503], ["Ni", "4c", 0.095, 0.25, 0.4579], ["Si", "4c", 0.3786, 0.25, 0.887]], "relaxed_in": "r²SCAN", "starting_structure": "a guess, made by putting other elements into another crystal's structure, and relaxing or resizing it with learned potentials"}, "values": {"filled_shells": {"Ba 5p": {"electrons_per_atom": 6.0, "centre_eV": -13.81, "lower_mark_eV": -14.1, "upper_mark_eV": -13.4}, "Ni 3d": {"electrons_per_atom": 8.9, "centre_eV": -2.01, "lower_mark_eV": -3.4, "upper_mark_eV": -1.0}, "Si 3p": {"electrons_per_atom": 3.6, "centre_eV": -2.32, "lower_mark_eV": -4.5, "upper_mark_eV": -0.5}}, "states_at_the_fermi_level_per_eV_per_atom": 0.64, "mean_states_per_eV_per_atom_in_ranges_from_the_fermi_level": {"−1.5 to 0 eV": 0.85, "−0.3 to 0 eV": 0.66, "0 to 0.3 eV": 0.44, "0 to 1.5 eV": 0.53}, "shares_at_the_fermi_level_percent": {"Ni 3d": 35, "Si 3p": 32, "Ba 5d": 25, "the rest": 8}, "states_at_the_fermi_level_per_eV_per_atom_of_its_element": {"Ba 5d": 0.49, "Ni 3d": 0.68, "Si 3p": 0.61}}, "ground_state": {"method": "r²SCAN", "program": "our DFT code", "energy_above_hull_meV_per_atom": 13, "magnetic_order": "none"}, "notes_on_the_results": {"notes": ["Within 1.5 eV of the Fermi level the density of states, per eV and atom and averaged over about 0.1 eV, is highest (2.85) at the lower end of that range. Within 1.5 eV of the Fermi level it is lowest (0.33) at +0.35 eV.", "The remaining notes are on the crystal's structure and ground state.", "The crystal lies 13 meV per atom above another structure of this formula, one from our own calculations in space group C2/m."]}, "run_times": {"this_property": ["Our DFT code, r²SCAN single point with density of states, 2 runs (12 atoms, 162 k-points, 1,056-point k-mesh for the density of states): 36 to 48 s each on 16 vCPUs (AMD EPYC).", "Of these, the runs added for the analysis of the shells (methods run: r²SCAN) used 9.6 vCPU-minutes.", "Of these, the runs added for the analysis of the Fermi level (methods run: r²SCAN) used 13 vCPU-minutes.", "A calculation may also rest on runs that weren't added for it."]}}